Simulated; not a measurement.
{"formula": "SrAs2O4", "space_group": "C2", "property": "orbital make-up of the electronic states", "method": {"name": "r²SCAN+rVV10, with Löwdin's projections of the states", "program": "our DFT code", "known_error": "In our tests on 61 crystals, our DFT code and VASP agreed within 0.05 eV on a centre and 1 point on a share nine times in ten, but another choice of orbitals often changes a share by 10 to 60% of itself, and typically moves a centre by 0.1 eV, or by 0.3 for an early metal's d and 0.7 for a metal's p."}, "notes": ["Our DFT code projects the states on free atoms' orbitals, made orthogonal by Löwdin's method, and our own script averages over energy, so counts and shares are approximate.", "A shell's centre is the mean energy of the middle 80% of its filled states, over all its element's atoms, and its marks are the means around their 10% and 90% points. Its count includes its share of the bonds, so a formally empty shell has one too.", "What a shell has below the lowest energy that is counted, as in the 2s bands of N, O and F, is left out, so its count can be short.", "Energies are from the valence-band top, and states are counted down to −12 eV, or −17 for As 4s. A shell may have gaps between its marks, so its centre is a mean and needn't be a level. Weight in a distant band can pull a mark far out, and the centre too.", "The shares of the highest filled and the lowest empty state are means over any states that are degenerate with them. Those within 0.3 eV can differ, since a flatter band nearby can outweigh that state.", "The rest of the states lies in shells that aren't named, such as most elements' outer s, or in no orbital, as between the atoms. Most metals' empty p shells aren't projected on, so their neighbours' counts and shares take in part of that weight.", "The empty d shell of Sr is projected on for the shares, and not for the counts.", "The d shell of Sr is wide enough to take in part of the neighbours' states, so its weight in the filled states can be too high.", "The remaining notes are on the crystal's structure and ground state.", "The gap in r²SCAN+rVV10 is typically 20 to 30% too narrow, by our tests."], "caution": "The crystal's structure or ground state is in some doubt; see the notes after the results.", "structure": {"cell": {"a": 17.57, "b": 4.435, "c": 6.315, "beta": 93.12}, "sites": [["Sr", "4c", 0.2462, 0, 0.2501], ["As", "4c", 0.0954, 0.4641, 0.4253], ["As", "4c", 0.0915, 0.9651, 0.7835], ["O", "4c", 0.1049, 0.5706, 0.7074], ["O", "4c", 0.1067, 0.0702, 0.5047], ["O", "4c", 0.1821, 0.0103, 0.8969], ["O", "4c", 0.1896, 0.5083, 0.3677]], "relaxed_in": "r²SCAN+rVV10", "starting_structure": "a guess, made by putting other elements into another crystal's structure, and relaxing or resizing it with learned potentials"}, "values": {"filled_shells": {"As 4s": {"electrons_per_atom": 1.4, "centre_eV": -6.68, "lower_mark_eV": -10.1, "upper_mark_eV": -0.3}, "As 4p": {"electrons_per_atom": 1.7, "centre_eV": -3.43, "lower_mark_eV": -6.1, "upper_mark_eV": -0.4}, "O 2p": {"electrons_per_atom": 5.0, "centre_eV": -2.68, "lower_mark_eV": -6.4, "upper_mark_eV": -0.6}}, "shares_within_0.3_eV_of_the_valence_band_top_percent": {"O 2p": 62, "As 4p": 18, "As 4s": 16, "Sr 4d": 2, "the rest": 3}, "shares_within_0.3_eV_of_the_conduction_band_bottom_percent": {"As 4p": 56, "O 2p": 16, "Sr 4d": 7, "As 4s": 3, "the rest": 17}, "shares_of_the_highest_filled_state_percent": {"O 2p": 66, "As 4s": 15, "As 4p": 15, "Sr 4d": 1, "the rest": 2}, "shares_of_the_lowest_empty_state_percent": {"As 4p": 58, "O 2p": 13, "Sr 4d": 7, "As 4s": 2, "the rest": 20}}, "ground_state": {"method": "r²SCAN+rVV10", "program": "our DFT code", "energy_above_hull_meV_per_atom": 13, "magnetic_order": "none"}, "notes_on_the_results": {"notes": ["The remaining notes are on the crystal's structure and ground state.", "Learned potentials relaxed some other structures of this formula and put them higher, and DFT didn't calculate them, so one may still be lower."]}, "run_times": {"this_property": ["Our DFT code, r²SCAN+rVV10 single point with density of states, 2 runs (14 atoms, 144 k-points, 1,521-point k-mesh for the density of states): 84 s each on 16 vCPUs (AMD EPYC).", "Of these, the runs added for the analysis of the shells (methods run: r²SCAN+rVV10) used 22 vCPU-minutes.", "Of these, the runs added for the analysis of the band edges (methods run: r²SCAN+rVV10) used 22 vCPU-minutes.", "A calculation may also rest on runs that weren't added for it."]}}